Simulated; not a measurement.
{"formula": "Ca2Ru2O7", "space_group": "Ima2", "property": "surface energy and band edges", "of": {"face": "(1 1 0)", "terminations": ["3 O, with O at 0.28 Å beneath it as cut", "O, with 2 O at 0.21 Å beneath it as cut"]}, "method": {"name": "r²SCAN on a slab", "program": "dft"}, "notes": ["The cut breaks 8.9 Ca–O (2.22 to 2.86 Å) and 6.7 Ru–O (1.92 to 1.94 Å) bonds per nm², for the two new faces together.", "The slab's two sides differ, so its energy and stress are their means, and any pair of numbers is in the order of the terminations.", "The slab is bare and stoichiometric. A learned potential (PET-OMat) chose its cut.", "The remaining notes are on the crystal's structure and ground state.", "r²SCAN can choose the wrong magnetic order, or give one to a crystal that really has none."], "caution": "Some of these results are doubtful; see the notes after them.", "values": {"mean_surface_energy_J_per_m2": null, "ionisation_energy_eV": null, "electron_affinity_eV": null}, "structure": {"cell": {"a": 10.087, "b": 7.385, "c": 7.158}, "sites": [["Ca", "4a", 0, 0, 0], ["Ca", "4b", 0.25, 0.2316, 0.2523], ["Ru", "4a", 0, 0, 0.5037], ["Ru", "4b", 0.25, 0.7497, 0.7536], ["O", "4b", 0.25, 0.6631, 0.5013], ["O", "8c", 0.0949, 0.229, 0.5], ["O", "8c", 0.1173, 0.57, 0.2031], ["O", "8c", 0.1186, 0.5609, 0.7931]], "relaxed_in": "r²SCAN", "starting_structure": "a guess, made by putting other elements into another crystal's structure, and relaxing or resizing it with learned potentials", "slab": {"atoms": 132, "thickness_A": 17.9, "surface_cell": {"a": 7.16, "b": 12.5, "gamma": 90.0}}}, "ground_state": {"method": "r²SCAN", "program": "dft", "energy_above_hull_meV_per_atom": 0, "magnetic_order": "antiferromagnetic"}, "notes_on_the_results": {"notes": ["As cut, the slab has an electric field inside, from a polar cut or from charge that passes between its sides, and it wasn't relaxed. Another termination of this face needn't have one. Such a field tilts a slab's levels, and makes its energy depend on its thickness. So its figures are unreliable, and none is given as a value.", "The remaining notes are on the crystal's structure and ground state.", "The crystal's relaxation began in space group Imma with 22 atoms in the primitive cell, and didn't keep that symmetry.", "Without a U, the gap in r²SCAN of a compound with moments on an open d shell can be several times too narrow.", "The ground state leaves out spin–orbit coupling, which is strong on Ru, and can change or remove the moments, and with them the order and any gap."], "on_the_method": {"known_error": "None applies, since it gives no value."}}, "run_times": {"this_property": ["The learned potential PET-OMat, first guess at the structure, which DFT may not use (44 atoms): 9 s on 4 vCPUs (Intel Xeon).", "The learned potential PET-OMat, screening and relaxations of candidate slabs, 5 runs: from 2.6 min (at most 96 atoms, 1 face) to 10 min (at most 200 atoms, 5 faces) on 16 vCPUs (AMD EPYC), summing to 30 min.", "r²SCAN single point, 21 runs (spin-polarised): from 34 s (44 atoms, 60 k-points) to 21 min (132 atoms, 9 k-points, cell with vacuum) on 16 vCPUs (AMD EPYC), summing to 1.8 h.", "r²SCAN single point, 7 runs (132 atoms, spin-polarised, cell with vacuum): from 7.1 min to 19 min (both of those: 40 k-points) on 32 vCPUs (AMD EPYC), summing to 98 min.", "r²SCAN relaxation in a fixed cell, 7 runs (spin-polarised, cell with vacuum): from 2.9 min (88 atoms, 12 k-points, 7 steps) to 16 min (132 atoms, 15 k-points, 7 steps) on 16 vCPUs (AMD EPYC), summing to 50 min.", "r²SCAN relaxation in a fixed cell (132 atoms, 18 k-points, spin-polarised, cell with vacuum, 15 steps): 16 min on 32 vCPUs (AMD EPYC).", "HSE06 single point with band energies (44 atoms, 18 k-points, bands at 6 k-points, spin-polarised): 1.7 min on 32 vCPUs (AMD EPYC).", "r²SCAN single point with band energies, 3 runs (spin-polarised): from 12 s (44 atoms, 18 k-points, bands at 1 k-point) to 8.2 min (132 atoms, 12 k-points, bands at 17 k-points, cell with vacuum) on 16 vCPUs (AMD EPYC), summing to 8.9 min.", "r²SCAN single point with band energies (132 atoms, 40 k-points, bands at 17 k-points, spin-polarised, cell with vacuum): 16 min on 32 vCPUs (AMD EPYC).", "HSE06 single point, 2 runs (88 atoms, 6 k-points, spin-polarised, cell with vacuum): 9.1 to 9.8 min each on 32 vCPUs (AMD EPYC).", "HSE06 single point (88 atoms, 6 k-points, spin-polarised, cell with vacuum): 13 min on 16 vCPUs (AMD EPYC).", "Together these used 137 vCPU-hours.", "These runs were for 8 cuts of its faces together."]}}